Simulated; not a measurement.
{"film": "amorphous In–Ga–Zn oxide (In:Ga:Zn = 1:3:6)", "defect": "an added O₂ molecule", "series": "O₂ molecules in amorphous In–Ga–Zn oxide (In:Ga:Zn = 1:3:6), from site to site", "method": "Plane-wave PAW DFT in our DFT code, at the one k-point (¼, ¼, ¼) and at the film's own fixed lattice. r²SCAN found the structures, with the middle of a smooth cutoff at 330 eV in the searches and then at 540 eV. HSE06, DD-PBE0 and HISS are single points at those structures, at 510 eV. DD-PBE0 has 1/ε∞ = 0.288 of exact exchange, by the film's calculated ε∞, and HISS is a double range-separated hybrid. An even number of electrons was relaxed without spin, and then tested for a lower magnetic state in r²SCAN, but not in the hybrids. \"HSE06, relaxed\" is no single point, but has each structure converged again in HSE06. At each charge DFT relaxed starting structures about the site. Where a first round of those gave a form of the wanted sort, with an even number of electrons, a learned potential proposed more. The lowest form of that sort was taken, which needn't be the lowest in the cell. Where hops were searched, it then settled, step by step, into any lower minimum that it reaches with its charge kept, either over less than 0.2 eV or, if that minimum is no hop away, by a way no higher than its lowest hop. The film wasn't annealed about it. The two added O stay bonded: as a molecule at 0, a superoxide at −1 and a peroxide at −2. Unlike other even forms, the molecule was relaxed with spin, as a triplet, and has to keep at least 1.4 of its spin of 2 on its own atoms. Two separate added O may lie lower, and so may the charge −4, as two oxide ions. The first starts lay within about 3.5 Å of the chosen O, and were followed wherever they relaxed to. No dispersion correction was added, which would lower a molecule's energy in the film. Its turning and rattling are treated as harmonic vibrations, which is crude in a wide void. A hop moves the defect by over 1.5 Å, or changes which anions are bonded to each other. It keeps its charge all the way, and in r²SCAN has a barrier back of at least 0.15 eV. Ways on which the charge leaves for a band weren't aimed at, and don't count. A hop may only cross the void that it's in, and leaving that can take several times as much, so the lowest doesn't show how mobile it is. It starts beside its cell's widest void, so the barriers to leaving that are probably higher than those between narrower places. Only the triplet's moves to other voids were aimed at, and at most sites only to those in which the molecule has at least 1.6 of its spin. That shuts out narrow voids, and any where it shares its spin with the film's O. A way counts if it keeps 1.4 at every minimum, though it may have less at a saddle. Splitting, or bonding to the film's O as a singlet, may be easier. A hop's barrier is r²SCAN's highest saddle over the start, with no zero-point energy or correction for images. Where it has several, those within 0.1 eV of that one were tested too, and some lower ones, as where its prefactor is large. Its rate adds the waiting time over any of them that lengthens the wait by a quarter or more in some method. An untested one may still be the slowest. A rate is along that one way, and counts no time in any minimum but the start. A hop's end may fall further. A single hop may be undone, so these aren't the activation energies of diffusion. Climbing-image nudged elastic bands (NEBs) ran towards the likeliest neighbouring minima. A saddle was sought at each hump, and any that converged was relaxed down both sides, until saddles, or NEBs with no hump, joined the two ends, or a few rounds had run. The lowest hops found are given, with each sort of end in turn. Rates are from harmonic transition-state theory with quantum modes and no thermal expansion, times Skodje and Truhlar's tunnelling factor for a parabolic barrier. A prefactor is one saddle's rate divided by exp(−barrier/kT), so it includes the zero-point energy, which the barrier leaves out. Every method's rate has r²SCAN's prefactor, in which any other mode within 15 cm⁻¹ of zero counts as 15. The modes are the whole cell's, at the lower cutoff. Structures and charges are r²SCAN's. A way that was still unjoined after a few rounds of NEBs was dropped, unless those put it under every joined hop, in which case more were run. In, Ga and Zn count as bonded to O, F or N within 2.65, 2.35 and 2.5 Å, and to Cl within 0.35 more. Two anions are bonded within 2.1 Å, or 2.3 with Cl. A metal's count of O leaves out an added O₂. Its bond to O is broken or made if it passes that length by 0.15 Å on both sides.", "film's_making": "The film is modelled by 8 cubic, periodic and stoichiometric cells of 154 atoms, with no surface and no hydrogen of their own. A learned potential cooled each from a melt, at 10 K/ps from 1,900 to 700 K, at no pressure. r²SCAN relaxed the cells to zero pressure, though a cube keeps a shear stress of about 1 GPa, and aged them: it put a vacancy (neutral, and +2) or a proton at each O, or a hydride beside each metal atom, relaxed, undid that and relaxed again, and kept any form that was over 0.04 eV lower with no O–O or metal–metal bond. A wider search can still find lower ones. A sputtered or ALD film isn't made so, and its structure may differ.", "known_errors": "At 14 sites of seven such defects in two compositions, r²SCAN's search was repeated with about twice the starts and paths. Two, of F and Cl in an O's place, found lower starts and hadn't ended. Of the others' 14 lowest barriers, eight stayed within 0.05 eV, and six fell, by 3 to 23%, so a lower hop is often missed. Converged again in cells four times as large, in r²SCAN at the lower cutoff, 13 barriers moved by 0.06 eV (root mean square; 4% of their mean), and one of them by about 20%. Another, which moves 26 atoms, didn't converge there. At the same structures, 94 r²SCAN barriers, none of them O₂'s, differed in VASP by 0.05 eV (root mean square; 4% of their mean), and the oxide ion's by 9%. Against the RPA at the same structures, 131 barriers of F, Cl, N₂ and the oxide ion differed by 8% in r²SCAN, 4% in HSE06, 5% in DD-PBE0 and 14% in HISS (root mean squares, over their mean of 1.3 eV). These defects' prefactors weren't tested, and nor was the harmonic approximation.", "lab_check": "We know of no measured barrier or rate that is surely this defect's, so these values are unchecked.", "cell": {"atoms": "In7 Ga21 Zn42 O84", "side_Å": 12.48, "film's_density_g/cm³": 5.44}, "site": "cell 8, site 103, an O that was chosen beside its cell's widest void", "charges": [{"charge": "0", "start": {"it_is": "a triplet O₂ molecule", "bonds": ["O–O at 1.210 Å"], "its_anions": [{"atom": "O", "its_metals_(and_how_many_O_each_has)": "none", "Bader_charge_e": -0.05, "spin": 0.93}, {"atom": "O", "its_metals_(and_how_many_O_each_has)": "none", "Bader_charge_e": -0.06, "spin": 0.91}]}, "other_charges'_lowest_forms,_with_electrons_at_the_conduction_edge": {"−1": {"away_Å": 5.8, "over_this_start,_with_that_move_but_no_barrier_eV": {"r²SCAN": -0.67, "HSE06": -0.89, "DD-PBE0": -1.34, "HISS": -1.31, "HSE06, relaxed": -0.92}}, "−2": {"away_Å": 5.8, "over_this_start,_with_that_move_but_no_barrier_eV": {"r²SCAN": -1.15, "HSE06": -1.62, "DD-PBE0": -2.51, "HISS": -2.41, "HSE06, relaxed": -1.64}}}, "search": "12 relaxations at neighbouring places, 6 NEBs and 3 saddles, some of which may be the same", "hops": "None with a converged saddle, and its charge and spin kept all the way, was found within about 3.5 eV, which doesn't show that there is none.", "notes": ["In r²SCAN, HSE06, DD-PBE0, HISS and relaxed HSE06, another charge's lowest form lies under this one, so it may sooner change its charge in a film that has free electrons. Doing so in place may take more."]}], "note_on_the_runs": "A run of rough relaxations has up to four, with the time of all and the steps of the longest.", "run_times": ["rough r²SCAN relaxations of a search, in our DFT code, 3 runs (156 atoms): 854 to 2,549 s each on 8 vCPUs (Intel Xeon).", "rough r²SCAN bands, with their saddles and descents, in our DFT code, 6 runs (156 atoms): 209 to 12,193 s each on 8 vCPUs (AMD EPYC, Intel Xeon)."]}